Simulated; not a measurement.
{"formula": "Ba4Ti2IrO10", "space_group": "Cmce", "property": "altermagnetism and spin splitting", "method": {"name": "r²SCAN", "program": "dft", "known_error": "Its classing of a given order agreed with a second analysis for all 137 antiferromagnets in our tests, so it is as sure as the calculated order and structure."}, "notes": ["The values leave out spin–orbit coupling.", "The remaining notes are on the crystal's structure and ground state.", "The magnetic orders were compared without spin–orbit coupling, which is strong on Ir, and can change which is lowest.", "r²SCAN can choose the wrong magnetic order, or give one to a crystal that really has none."], "caution": "The crystal's structure or ground state is in some doubt; see the notes after the results.", "values": {"is_altermagnet": false, "largest_spin_moment_within_a_sphere_μB": 0.45, "best_other_order_less_best_altermagnet_meV_per_magnetic_atom": -1.8}, "structure": {"cell": {"a": 5.811, "b": 13.402, "c": 13.032}, "sites": [["Ba", "8f", 0, 0.0312, 0.3603], ["Ba", "8f", 0, 0.2368, 0.1059], ["Ti", "8f", 0, 0.1359, 0.8458], ["Ir", "4a", 0, 0, 0], ["O", "8e", 0.25, 0.3807, 0.25], ["O", "8f", 0, 0.0363, 0.1479], ["O", "8f", 0, 0.2307, 0.3471], ["O", "16g", 0.226, 0.1103, 0.9624]], "relaxed_in": "r²SCAN", "starting_structure": "a guess, made by putting other elements into another crystal's structure, and relaxing or resizing it with learned potentials"}, "ground_state": {"method": "r²SCAN", "program": "dft", "energy_above_hull_meV_per_atom": 0, "magnetic_order": "antiferromagnetic"}, "notes_on_the_results": {"notes": ["In the calculated order, spins are opposed in all of the Ir–Ir pairs at 5.81 Å and in half at 7.13 Å. The real crystal's pattern can be another.", "It isn't an altermagnet, since a translation takes one spin's atoms to the other's, which makes the two spins' bands the same at every k-point. Of the orders that were searched, the best altermagnet lies 1.8 meV per Ir higher. That compares the best order of each sort on the structure and k-points of the search's rougher runs, and so leaves out what each gains by relaxing.", "The remaining notes are on the crystal's structure and ground state.", "The ground state's band edges weren't searched for again with spin–orbit coupling, so its gap with that may be too wide.", "Without a U, the gap in r²SCAN of a compound with moments on an open d shell can be several times too narrow."]}}